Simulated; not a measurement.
{"material": "Pm-3n Mo₃Ga(100) on Pnma Sb₂S₃(100)", "family": "metals on semiconductors and insulators", "design": {"substrate": "Sb2S3", "film": "Mo3Ga", "fit": 1}, "method": "One abrupt interface between two stoichiometric slabs in vacuum, at 0 K, with the film strained to the substrate. Indices are on the axes of each space group's standard setting. Each crystal was relaxed beforehand in r²SCAN+rVV10 in VASP. The learned potential PET-MAD ranked its faces and endings, and with D3 chose the arrangement, and but for magnetic metals and some other magnets set the film's thinning and inner displacements and each slab's far face, which DFT holds as they are. r²SCAN+rVV10 in our DFT code (PAW, 480 eV, dipole correction) relaxed up to 6 Å on each side of the interface, and the same atoms of each slab alone, for up to three pairs of endings. The values are those of the pair with the highest work of separation less the cost of its two cuts, which is the potential's less what the bare slabs gain in DFT. Band edges are those of the unstrained bulk crystals in HSE06, plus any spin–orbit shift from r²SCAN in VASP, lined up by the atoms' potentials in each slab's middle, and followed to the interface along any field there.", "check_against_measurements": {"summary": "The barriers were compared with published measurements on 249 pairs, whatever face was measured and with a pair's two barriers related by its measured gap, and were 0.45 eV off for electrons and 0.53 for holes (root mean square), with the largest misses on wide gaps. Their differences between two substrates under one metal beat predicting none, though for electrons only narrowly without the gaps of over 5 eV, but those between two metals on one substrate didn't: they were 0.44 eV off against 0.38, though 70% of those measured at 0.2 eV or more had the right sign. The works were compared with those of 62 pairs, mostly from liquid drops on ceramics or glass and then raised by 28% (the median by which the solid metals' calculated surface energies exceed their liquids' measured surface tensions), and were 0.76 J/m² too high on average, most of all on nitrides, SiC and diamond, and their differences were worse than predicting none (1.04 against 0.54 J/m²). The dipole is unchecked. Where two metals' barriers were calculated to differ by 0.65 eV or more, the measured difference was typically a third of that, so a ranking of metals is the calculation's, and may not hold in real contacts. The 25 electron barriers that were calculated at 0.6 eV or less, with 1.5 eV or more for holes, were 0.5 eV too low on average. About a fifth of the library was added after this comparison: most of its magnets, ordered alloys and semimetals, every crystal of over 24 atoms, and those with Pr, Nd or a noble gas. Eleven electron barriers with those metals, seven of them Cr's, were then 0.77 eV off, or 0.43 without Cr on BN, which was 2.2 eV too low. Three more were stopped unfinished.", "properties": {"electron barrier": {"bar": "missed, with an error in a change of substrate of 0.63 eV, against a bar of 0.40 and 1.31 for predicting no change", "least_change_taken_as_resolved": "0.65 eV"}, "hole barrier": {"bar": "missed, with an error in a change of substrate of 0.80 eV, against a bar of 0.40 and 1.71 for predicting no change", "least_change_taken_as_resolved": "0.8 eV"}}, "failed": {"a barrier's change between two metals on one substrate": "an error of 0.44 eV, against a bar of 0.40 and 0.38 for predicting no change", "work of separation": "an error in a change of 1.04 J/m², against a bar of 0.45 and 0.54 for predicting no change"}}, "known_limit": "Against measurements of liquid metals on crystals with a gap, this method's works of separation did worse than predicting no change. They are those of ideal, clean faces, and can be many times the measured ones, above all on diamond, SiC and nitrides.", "warnings": ["Nothing tests how far the two crystals would react in time, or whether this interface could be grown. Other faces, endings or oxygen contents can give very different values."], "caution": "Some of these results are doubtful; see the notes after them.", "substrate": {"formula": "Sb2S3", "space_group": "Pnma", "lattice_lengths_A": [11.443, 3.839, 11.22], "face": "(100)", "cells_in_the_ending": 1, "outer_planes_before_relaxing": "S, SbS at 0.8 Å, SbS at 1.9 Å, SbS at 2.8 Å", "on_the_relaxed_bare_face": "each element's outermost atom lies at a depth of 0.0 Å for S and 0.7 Å for Sb", "hse06_gap_eV": 1.78, "r2scan_rvv10_gap_without_spin_orbit_coupling_eV": 1.47, "spin_orbit_coupling_included": true, "bare_ionisation_energy_eV": 5.78, "bare_electron_affinity_eV": 4.0}, "film": {"formula": "Mo3Ga", "space_group": "Pm-3n", "lattice_lengths_A": [4.935, 4.935, 4.935], "face": "(100)", "cells_in_the_ending": 1, "outer_planes_before_relaxing": "Mo, Mo₂Ga at 1.2 Å, Mo at 2.5 Å", "on_the_relaxed_bare_face": "each element's outermost atom lies at a depth of 0.0 Å for Mo and 1.0 Å for Ga", "note": "The lattice lengths are the unstrained crystal's, and the bare levels the strained film's.", "bare_work_function_eV": 3.91}, "fit": "5 cells of Mo₃Ga(100) on 3 of Sb₂S₃(100), with [02-1] along [001], in 129.2 Å² and 220 atoms; the film is strained by +4.4% and +1.7% in the plane and −1.2% along its normal", "values": {"electron_barrier_eV": 0.89, "hole_barrier_eV": 0.9, "work_of_separation_J_per_m2": 2.47, "shortest_distance_across_A": 2.34, "interface_dipole_eV": -0.98}, "standard_errors": {}, "definitions": {"electron_barrier_eV": "The substrate's conduction edge less the Fermi level.", "hole_barrier_eV": "The Fermi level less the substrate's valence edge.", "work_of_separation_J_per_m2": "The energy to part the interface into two relaxed slabs, with the film still strained.", "shortest_distance_across_A": "The shortest distance between an atom of the substrate and one of the film.", "interface_dipole_eV": "How far joining raises the film's levels against the substrate's, from where a common vacuum level puts them."}, "search": ["the learned potential PET-MAD, with D3's dispersion, relaxed 32 placings of 2 pairs of endings, and has a work of separation of 2.39 J/m² for this one", "Sb₂S₃ ends, before relaxing and in one cell of its face, in S, SbS at 0.8 Å, SbS at 1.9 Å, SbS at 2.8 Å", "Mo₃Ga ends, before relaxing and in one cell of its face, in Mo, Mo₂Ga at 1.2 Å, Mo at 2.5 Å"], "other_endings": ["in the same DFT with Mo₃Ga ending in Mo₂Ga, Mo at 1.2 Å, Mo₂Ga at 2.5 Å, which ranks 0.47 J/m² behind: electron barrier 1.05 eV, hole barrier 0.74 eV, dipole −0.43 eV and work of separation 1.97 J/m², with a bare work function of 4.62 eV for Mo₃Ga and Ga–S nearest across (its joined cell's furthest atom, of S, moved 2.74 Å; less sure, for a rearranged joined cell and the start of a reaction or of mixing)"], "bonding": "shortest distance across 2.34 Å (Mo–S, the film's atom first); contacts within 1.17 times their covalent radii and 0.7 Å of both atoms' shortest: Mo–S 15.5 per nm² at 2.34–2.80 Å, Ga–Sb 1.5 per nm² at 2.67–2.70 Å, Mo–Sb 9.3 per nm² at 2.67–3.06 Å", "structure": {"cell_A": [[0.0, 11.22, 0.0], [-11.517, 0.0, 0.0], [0.0, 0.0, 48.0]], "symbols": "S Sb S S Sb Sb S S Sb S S Sb S S Sb Sb S S Sb S S Sb S S Sb Sb S S Sb S S Sb S S Sb Sb S S Sb S S Sb S S Sb Sb S S Sb S S Sb S S Sb Sb S S Sb S S Sb S S Sb Sb S S Sb S S Sb S S Sb Sb S S Sb S S Sb S S Sb Sb S S Sb S S Sb S S Sb Sb S S Sb S S Sb S S Sb Sb S S Sb S S Sb S S Sb Sb S S Sb S Mo Mo Ga Mo Mo Mo Ga Mo Mo Mo Ga Mo Mo Mo Ga Mo Mo Mo Ga Mo Mo Mo Ga Mo Mo Mo Ga Mo Mo Mo Ga Mo Mo Mo Ga Mo Mo Mo Ga Mo Mo Mo Ga Mo Mo Mo Ga Mo Mo Mo Ga Mo Mo Mo Ga Mo Mo Mo Ga Mo Mo Mo Ga Mo Mo Mo Ga Mo Mo Mo Ga Mo Mo Mo Ga Mo Mo Mo Ga Mo Mo Mo Ga Mo Mo Mo Ga Mo Mo Mo Ga Mo Mo Mo Ga Mo Mo Mo Ga Mo", "substrate_atoms": 120, "positions_from_the_learned_potential_A": [[-6.73, 2.08, 6.97], [-4.81, 0.43, 7.66], [-4.81, 4.95, 7.71], [-6.72, 9.77, 8.79], [-6.73, 3.83, 8.9], [-4.8, 7.6, 9.65], [-4.8, 1.31, 9.93], [-6.72, 6.25, 10.68], [-6.73, 10.8, 11.02], [-4.8, 9.02, 11.7], [-6.72, 3.47, 12.7], [-4.8, 5.22, 13.35], [-4.8, 0.68, 13.62], [-6.72, 6.98, 14.47], [-6.72, 1.95, 14.72], [-4.8, 9.27, 15.37], [-4.8, 4.24, 15.62], [-6.72, 10.54, 16.47], [-6.72, 6.0, 16.74], [-4.8, 7.75, 17.39], [-6.72, 2.14, 18.42], [-4.8, 0.39, 19.07], [-4.8, 4.93, 19.35], [-6.72, 9.85, 20.2], [-6.72, 3.66, 20.44], [-4.8, 7.56, 21.1], [-4.8, 1.37, 21.34], [-6.72, 6.29, 22.19], [-6.72, 10.83, 22.46], [-4.8, 9.08, 23.11], [-6.72, 3.43, 24.05], [-4.98, 5.13, 24.75], [-4.65, 0.63, 25.36], [-6.84, 6.77, 25.98], [-6.58, 2.23, 26.2], [-6.1, 9.09, 26.03], [-4.92, 4.03, 27.05], [-7.55, 0.49, 28.38], [-7.68, 6.21, 28.85], [-5.45, 8.85, 28.41], [-2.89, 2.08, 6.97], [-0.97, 0.43, 7.66], [-0.97, 4.95, 7.71], [-2.88, 9.77, 8.79], [-2.89, 3.83, 8.9], [-0.96, 7.6, 9.65], [-0.96, 1.31, 9.93], [-2.88, 6.25, 10.68], [-2.89, 10.8, 11.02], [-0.97, 9.02, 11.7], [-2.88, 3.47, 12.7], [-0.96, 5.22, 13.35], [-0.96, 0.68, 13.62], [-2.88, 6.98, 14.47], [-2.88, 1.95, 14.72], [-0.96, 9.27, 15.37], [-0.96, 4.24, 15.62], [-2.88, 10.54, 16.47], [-2.88, 6.0, 16.74], [-0.96, 7.75, 17.39], [-2.88, 2.14, 18.42], [-0.96, 0.39, 19.07], [-0.96, 4.93, 19.35], [-2.88, 9.85, 20.2], [-2.88, 3.66, 20.44], [-0.96, 7.56, 21.1], [-0.96, 1.37, 21.34], [-2.88, 6.29, 22.19], [-2.88, 10.83, 22.46], [-0.96, 9.08, 23.11], [-2.86, 3.6, 24.25], [-1.15, 5.8, 25.04], [-1.04, 0.53, 25.1], [-3.14, 7.46, 25.76], [-2.81, 2.02, 26.15], [-11.28, 11.0, 28.94], [-1.57, 4.85, 27.37], [-3.96, 0.62, 29.27], [-3.3, 6.66, 28.01], [-2.0, 8.54, 29.06], [-10.57, 2.08, 6.97], [-8.65, 0.43, 7.66], [-8.65, 4.95, 7.71], [-10.56, 9.77, 8.79], [-10.56, 3.83, 8.9], [-8.64, 7.6, 9.65], [-8.64, 1.31, 9.93], [-10.56, 6.25, 10.68], [-10.57, 10.8, 11.02], [-8.64, 9.02, 11.7], [-10.56, 3.47, 12.7], [-8.64, 5.22, 13.35], [-8.64, 0.68, 13.62], [-10.56, 6.98, 14.47], [-10.56, 1.95, 14.72], [-8.64, 9.27, 15.37], [-8.64, 4.24, 15.62], [-10.56, 10.54, 16.47], [-10.56, 6.0, 16.74], [-8.64, 7.75, 17.39], [-10.56, 2.14, 18.42], [-8.64, 0.39, 19.07], [-8.64, 4.93, 19.35], [-10.56, 9.85, 20.2], [-10.56, 3.66, 20.44], [-8.64, 7.56, 21.1], [-8.64, 1.37, 21.34], [-10.56, 6.29, 22.19], [-10.56, 10.83, 22.46], [-8.64, 9.08, 23.11], [-10.94, 3.66, 24.4], [-9.07, 5.36, 25.17], [-8.84, 0.79, 25.02], [-10.6, 7.0, 26.14], [-10.76, 1.94, 26.13], [-8.76, 10.16, 26.77], [-8.69, 3.79, 27.26], [-11.31, 2.72, 29.31], [-11.26, 5.85, 29.01], [-9.06, 8.8, 29.27], [-3.64, 10.54, 40.69], [-2.54, 8.37, 40.69], [-0.79, 10.59, 41.03], [-1.94, 1.61, 39.85], [-1.93, 10.02, 38.55], [-11.16, 11.14, 38.55], [-4.24, 0.48, 38.45], [-1.94, 1.6, 37.37], [-3.66, 10.58, 36.12], [-2.52, 8.34, 36.12], [-0.79, 10.58, 36.12], [-1.93, 1.61, 34.94], [-1.94, 10.01, 33.75], [-11.13, 11.14, 33.71], [-4.24, 0.5, 33.71], [-1.91, 1.61, 32.45], [-3.6, 10.56, 31.4], [-2.5, 8.39, 31.42], [-0.82, 10.57, 31.38], [-1.85, 1.52, 30.04], [-10.55, 1.57, 40.69], [-9.45, 10.62, 40.69], [-7.7, 1.61, 41.03], [-8.85, 3.85, 39.85], [-8.84, 1.04, 38.55], [-6.56, 2.16, 38.55], [-11.15, 2.72, 38.45], [-8.85, 3.85, 37.37], [-10.57, 1.6, 36.12], [-9.43, 10.58, 36.12], [-7.7, 1.6, 36.12], [-8.86, 3.83, 34.87], [-8.85, 1.04, 33.65], [-6.55, 2.13, 33.69], [-11.15, 2.73, 33.68], [-8.87, 3.8, 32.37], [-10.56, 1.54, 31.31], [-9.49, 10.55, 31.25], [-7.69, 1.58, 31.17], [-9.32, 4.1, 29.73], [-1.33, 6.06, 40.69], [-0.24, 3.88, 40.69], [-10.0, 6.1, 41.03], [-11.15, 8.34, 39.85], [-11.15, 5.53, 38.55], [-8.86, 6.65, 38.55], [-1.94, 7.21, 38.45], [-11.15, 8.34, 37.37], [-1.36, 6.09, 36.12], [-0.22, 3.85, 36.12], [-10.0, 6.09, 36.12], [-11.14, 8.34, 34.94], [-11.18, 5.54, 33.74], [-8.84, 6.66, 33.77], [-1.96, 7.22, 33.76], [-11.16, 8.36, 32.49], [-1.33, 6.11, 31.44], [-0.27, 3.93, 31.33], [-9.97, 6.14, 31.41], [-11.29, 8.38, 30.01], [-8.24, 8.3, 40.69], [-7.15, 6.13, 40.69], [-5.39, 8.34, 41.03], [-6.55, 10.58, 39.85], [-6.54, 7.78, 38.55], [-4.25, 8.89, 38.55], [-8.85, 9.46, 38.45], [-6.55, 10.58, 37.37], [-8.27, 8.33, 36.12], [-7.13, 6.09, 36.12], [-5.39, 8.33, 36.12], [-6.54, 10.58, 34.9], [-6.53, 7.77, 33.73], [-4.25, 8.91, 33.73], [-8.85, 9.48, 33.7], [-6.56, 10.58, 32.39], [-8.22, 8.29, 31.41], [-7.15, 6.09, 31.49], [-5.37, 8.42, 31.33], [-6.06, 10.67, 29.89], [-5.94, 3.81, 40.69], [-4.84, 1.64, 40.69], [-3.09, 3.85, 41.03], [-4.24, 6.09, 39.85], [-4.24, 3.29, 38.55], [-1.95, 4.41, 38.55], [-6.55, 4.97, 38.45], [-4.24, 6.09, 37.37], [-5.96, 3.84, 36.12], [-4.83, 1.61, 36.12], [-3.09, 3.85, 36.12], [-4.25, 6.09, 34.88], [-4.26, 3.29, 33.71], [-1.94, 4.42, 33.72], [-6.55, 4.93, 33.77], [-4.25, 6.1, 32.33], [-5.96, 3.8, 31.41], [-4.83, 1.62, 31.33], [-3.04, 3.8, 31.29], [-5.17, 5.61, 29.92]], "relaxed_positions_A": [[-6.73, 2.08, 6.97], [-4.81, 0.43, 7.66], [-4.81, 4.95, 7.71], [-6.72, 9.77, 8.79], [-6.73, 3.83, 8.9], [-4.8, 7.6, 9.65], [-4.8, 1.31, 9.93], [-6.72, 6.25, 10.68], [-6.73, 10.8, 11.02], [-4.8, 9.02, 11.7], [-6.72, 3.47, 12.7], [-4.8, 5.22, 13.35], [-4.8, 0.68, 13.62], [-6.72, 6.98, 14.47], [-6.72, 1.95, 14.72], [-4.8, 9.27, 15.37], [-4.8, 4.24, 15.62], [-6.72, 10.54, 16.47], [-6.72, 6.0, 16.74], [-4.8, 7.75, 17.39], [-6.72, 2.14, 18.42], [-4.8, 0.39, 19.07], [-4.8, 4.93, 19.35], [-6.72, 9.85, 20.2], [-6.72, 3.66, 20.44], [-4.8, 7.56, 21.1], [-4.8, 1.37, 21.34], [-6.72, 6.29, 22.19], [-6.72, 10.83, 22.46], [-4.8, 9.08, 23.11], [-6.78, 3.29, 24.04], [-4.87, 4.88, 24.48], [-4.76, 0.48, 25.29], [-6.87, 6.71, 26.44], [-6.73, 2.03, 26.14], [-6.17, 9.05, 26.3], [-4.87, 3.98, 26.83], [-8.06, 0.52, 28.68], [-6.65, 5.72, 29.0], [-5.27, 9.14, 28.66], [-2.89, 2.08, 6.97], [-0.97, 0.43, 7.66], [-0.97, 4.95, 7.71], [-2.88, 9.77, 8.79], [-2.89, 3.83, 8.9], [-0.96, 7.6, 9.65], [-0.96, 1.31, 9.93], [-2.88, 6.25, 10.68], [-2.89, 10.8, 11.02], [-0.97, 9.02, 11.7], [-2.88, 3.47, 12.7], [-0.96, 5.22, 13.35], [-0.96, 0.68, 13.62], [-2.88, 6.98, 14.47], [-2.88, 1.95, 14.72], [-0.96, 9.27, 15.37], [-0.96, 4.24, 15.62], [-2.88, 10.54, 16.47], [-2.88, 6.0, 16.74], [-0.96, 7.75, 17.39], [-2.88, 2.14, 18.42], [-0.96, 0.39, 19.07], [-0.96, 4.93, 19.35], [-2.88, 9.85, 20.2], [-2.88, 3.66, 20.44], [-0.96, 7.56, 21.1], [-0.96, 1.37, 21.34], [-2.88, 6.29, 22.19], [-2.88, 10.83, 22.46], [-0.96, 9.08, 23.11], [-2.88, 3.39, 24.0], [-0.97, 5.66, 24.88], [-0.94, 0.55, 25.07], [-3.11, 7.14, 25.73], [-2.85, 1.88, 26.01], [-11.54, 11.27, 28.82], [-1.29, 4.51, 27.13], [-4.03, 1.11, 29.29], [-3.36, 5.78, 27.64], [-2.1, 8.07, 29.36], [-10.57, 2.08, 6.97], [-8.65, 0.43, 7.66], [-8.65, 4.95, 7.71], [-10.56, 9.77, 8.79], [-10.56, 3.83, 8.9], [-8.64, 7.6, 9.65], [-8.64, 1.31, 9.93], [-10.56, 6.25, 10.68], [-10.57, 10.8, 11.02], [-8.64, 9.02, 11.7], [-10.56, 3.47, 12.7], [-8.64, 5.22, 13.35], [-8.64, 0.68, 13.62], [-10.56, 6.98, 14.47], [-10.56, 1.95, 14.72], [-8.64, 9.27, 15.37], [-8.64, 4.24, 15.62], [-10.56, 10.54, 16.47], [-10.56, 6.0, 16.74], [-8.64, 7.75, 17.39], [-10.56, 2.14, 18.42], [-8.64, 0.39, 19.07], [-8.64, 4.93, 19.35], [-10.56, 9.85, 20.2], [-10.56, 3.66, 20.44], [-8.64, 7.56, 21.1], [-8.64, 1.37, 21.34], [-10.56, 6.29, 22.19], [-10.56, 10.83, 22.46], [-8.64, 9.08, 23.11], [-10.74, 3.67, 24.29], [-8.88, 5.45, 25.23], [-8.78, 0.78, 25.1], [-10.62, 7.01, 26.02], [-10.71, 2.08, 26.17], [-8.89, 10.03, 26.85], [-8.69, 3.85, 27.26], [-11.18, 3.12, 29.4], [-11.02, 6.2, 28.93], [-9.09, 8.87, 29.22], [-3.63, 11.08, 40.68], [-2.54, 8.91, 40.68], [-0.78, 11.13, 41.02], [-1.94, 2.15, 39.84], [-1.93, 10.56, 38.54], [-11.16, 11.68, 38.53], [-4.24, 1.02, 38.44], [-1.94, 2.14, 37.36], [-3.66, 11.12, 36.11], [-2.52, 8.88, 36.11], [-0.78, 11.12, 36.11], [-1.91, 2.15, 34.9], [-1.95, 10.58, 33.76], [-11.14, 11.68, 33.69], [-4.24, 1.06, 33.71], [-1.92, 2.17, 32.41], [-3.59, 11.12, 31.42], [-2.63, 8.99, 31.46], [-0.81, 11.08, 31.36], [-1.85, 2.05, 30.02], [-10.54, 2.11, 40.68], [-9.45, 11.16, 40.68], [-7.69, 2.15, 41.02], [-8.85, 4.39, 39.84], [-8.84, 1.58, 38.54], [-6.55, 2.7, 38.53], [-11.15, 3.26, 38.44], [-8.85, 4.39, 37.36], [-10.57, 2.14, 36.11], [-9.43, 11.12, 36.11], [-7.69, 2.14, 36.11], [-8.85, 4.37, 34.85], [-8.82, 1.57, 33.63], [-6.54, 2.7, 33.67], [-11.13, 3.27, 33.66], [-8.81, 4.34, 32.36], [-10.47, 1.98, 31.33], [-9.29, 11.11, 30.88], [-7.62, 2.18, 31.14], [-9.04, 4.5, 29.74], [-1.33, 6.6, 40.68], [-0.23, 4.42, 40.68], [-10.0, 6.64, 41.02], [-11.15, 8.88, 39.84], [-11.14, 6.07, 38.54], [-8.85, 7.19, 38.53], [-1.94, 7.75, 38.44], [-11.15, 8.87, 37.36], [-1.35, 6.63, 36.11], [-0.22, 4.39, 36.11], [-10.0, 6.63, 36.11], [-11.15, 8.87, 34.9], [-11.17, 6.07, 33.7], [-8.86, 7.22, 33.74], [-1.95, 7.75, 33.71], [-11.19, 8.83, 32.45], [-1.37, 6.62, 31.28], [-0.26, 4.43, 31.28], [-9.93, 6.56, 31.38], [-11.3, 8.76, 29.99], [-8.24, 8.84, 40.68], [-7.14, 6.67, 40.68], [-5.39, 8.88, 41.02], [-6.54, 11.12, 39.84], [-6.54, 8.32, 38.54], [-4.25, 9.43, 38.53], [-8.85, 10.0, 38.44], [-6.54, 11.12, 37.36], [-8.26, 8.87, 36.11], [-7.13, 6.63, 36.11], [-5.39, 8.87, 36.11], [-6.54, 11.12, 34.88], [-6.56, 8.34, 33.74], [-4.25, 9.46, 33.76], [-8.88, 10.05, 33.65], [-6.52, 11.12, 32.4], [-8.24, 8.79, 31.42], [-7.14, 6.69, 31.44], [-5.42, 8.92, 31.32], [-6.16, 11.18, 29.97], [-5.94, 4.35, 40.68], [-4.84, 2.18, 40.68], [-3.09, 4.39, 41.02], [-4.24, 6.63, 39.84], [-4.23, 3.83, 38.54], [-1.94, 4.95, 38.53], [-6.54, 5.51, 38.44], [-4.24, 6.63, 37.36], [-5.96, 4.38, 36.11], [-4.82, 2.15, 36.11], [-3.09, 4.39, 36.11], [-4.23, 6.63, 34.88], [-4.23, 3.84, 33.67], [-1.94, 4.95, 33.66], [-6.55, 5.51, 33.74], [-4.27, 6.65, 32.41], [-5.94, 4.38, 31.36], [-4.8, 2.23, 31.31], [-3.12, 4.45, 31.12], [-4.29, 6.94, 29.88]], "largest_force_eV_per_A": 0.066}, "notes_on_the_results": {"warnings": ["The joined cell has rearranged, moving an atom of S in Sb₂S₃ by 4.1 Å, and another search could end elsewhere.", "The crystals have begun to react or mix, and the values include that. These atoms have lost at least half of their shortest bonds to their own crystal, and are bonded to the other: 1 Sb of Sb₂S₃ (from S to Mo), 3 S of Sb₂S₃ (from Sb to Mo) and 1 Sb of Sb₂S₃ (from S to Ga)."]}, "run_times": ["structure search with the learned potential PET-MAD and D3 (220 atoms): 984 s on 16 vCPUs (AMD EPYC).", "r²SCAN+rVV10 potentials and edges of a bulk crystal in our DFT code (20 atoms): 6 s on 16 vCPUs (AMD EPYC).", "HSE06 band edges of a bulk crystal in our DFT code (20 atoms): 18 s on 16 vCPUs (AMD EPYC).", "r²SCAN+rVV10 relaxation of a slab in our DFT code, 6 runs (100 to 220 atoms): 73 to 2,870 s each on 16 vCPUs (AMD EPYC, Intel Xeon).", "r²SCAN+rVV10 single point of a slab in our DFT code, 2 runs (220 atoms): 455 to 887 s each on 60 vCPUs (AMD EPYC, Intel Xeon).", "r²SCAN+rVV10 single point of a slab in our DFT code, 3 runs (100 to 120 atoms): 111 to 202 s each on 16 vCPUs (AMD EPYC, Intel Xeon)."]}